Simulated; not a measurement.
{"film": "amorphous In–Ga–Zn oxide (In:Ga:Zn = 2:3:1)", "defect": "one H in an oxygen vacancy", "series": "Single H atoms in oxygen vacancies in amorphous In–Ga–Zn oxide (In:Ga:Zn = 2:3:1), from site to site", "method": "Plane-wave PAW DFT in our DFT code, at the one k-point (¼, ¼, ¼) and at the film's own fixed lattice. r²SCAN found the structures, with the middle of a smooth cutoff at 330 eV in the searches and then at 540 eV. HSE06, DD-PBE0 and HISS are single points at those structures, at 510 eV. DD-PBE0 has 1/ε∞ = 0.282 of exact exchange, by the film's calculated ε∞, and HISS is a double range-separated hybrid. An even number of electrons was relaxed without spin, and then tested for a lower magnetic state in r²SCAN, but in the hybrids only at saddles with a narrow gap. \"HSE06, relaxed\" is no single point, but has each structure converged again in HSE06. At each charge DFT relaxed starting structures about the site, and for a full shell that stayed there a learned potential proposed more. The lowest form at the site was taken, which needn't be the lowest in the cell. Where hops were searched, it then settled, step by step, into any lower minimum that it reaches with its electrons kept, either over less than 0.2 eV or, if that minimum is no hop away, by a way no higher than its lowest hop. Values are for the settled form unless they say otherwise. Only forms with the H on metal were searched, and a hydroxyl beside trapped electrons may lie lower. Further electrons count as the defect's if a metal within 4.2 Å of the H has a good share of them, so their trap may be a new bond beside it. Some starts at −1 moved metals or an O by 1 to 3 Å to make room for one, and how fast such a form arises is unknown. The learned potential followed up only the first round of those starts, and only where that gave a new or lower form. A hop moves an O or H by over 1.5 Å to another site, or changes what an H is bonded to. It keeps any trapped electrons at every minimum and saddle on its way, and in r²SCAN has a barrier back of at least 0.15 eV. Its barrier is r²SCAN's highest saddle over the start, with no zero-point energy or correction for images. Where it has several, those within 0.1 eV of that one were tested too, and some lower ones, as where its prefactor is large. Its rate adds the waiting time over any of them that lengthens the wait by a quarter or more in some method. An untested one may still be the slowest. A rate is along that one way, and counts no time in any minimum but the start. A hop's end may fall further. A single hop may be undone, so these aren't the activation energies of diffusion. Climbing-image nudged elastic bands (NEBs) ran towards the likeliest neighbouring minima. A saddle was sought at each hump, and any that converged was relaxed down both sides, until saddles, or NEBs with no hump, joined the two ends, or a few rounds had run. The lowest hops found are given, with each sort of end in turn. Rates are from harmonic transition-state theory with quantum modes and no thermal expansion, times Skodje and Truhlar's tunnelling factor for a parabolic barrier. A prefactor is one saddle's rate divided by exp(−barrier/kT), so it includes the zero-point energy, which the barrier leaves out. Every method's rate has r²SCAN's prefactor, in which any other mode within 15 cm⁻¹ of zero counts as 15. The modes are the whole cell's, at the lower cutoff. Structures and charges are r²SCAN's. In, Ga and Zn count as bonded to O within 2.65, 2.35 and 2.5 Å, and to H within 2.45, 2.2 and 2.25. A bond to O is broken or made if it passes that by 0.15 Å on both sides. Coordinates are in Å from the O, the vacant site, the H or the middle of two H.", "film's_making": "The film is modelled by 8 cubic, periodic and stoichiometric cells of 174 atoms, with no surface and no hydrogen of their own. A learned potential cooled each from a melt, at 10 K/ps from 1,900 to 700 K, at no pressure. r²SCAN relaxed the cells to zero pressure, though a cube keeps a shear stress of about 1 GPa, and aged them: it put a vacancy (neutral, and +2) or a proton at each O, or a hydride beside each metal atom, relaxed, undid that and relaxed again, and kept any form that was over 0.04 eV lower with no O–O or metal–metal bond. A wider search can still find lower ones. A sputtered or ALD film isn't made so, and its structure may differ.", "known_errors": "At 34 sites r²SCAN's search was repeated with twice the effort and another seed. Of their 50 lowest barriers, 37 stayed within 0.05 eV. The rest moved by a median of 24%, and three several-fold, mostly as the defect began in another form. At the full cutoff and with opposite finite differences, 12 hops' r²SCAN prefactors moved by 0.08 of a decade (root mean square; 20%), but the harmonic approximation itself wasn't tested. Converged again in cells eight times as large, in r²SCAN at the lower cutoff, 61 barriers moved by 0.10 eV (root mean square; 12% of their mean), and most where the defect rearranges the film widely. Nine more had saddles whose filled level lay over r²SCAN's conduction edge or within 0.3 eV of it, and at least four of those ionised. Even with their electrons kept at the defect, the nine fell by 25% on average (17% in HSE06 at those structures), and two by over 75%. At the same structures, 31 r²SCAN barriers differed in VASP by 0.05 eV (root mean square; 6%). Against the RPA at the same structures, 36 barriers of defects with H were on average 12% lower in r²SCAN, and 7 to 8% in HSE06 and DD-PBE0, while HISS's scattered by 12%. For 24 of bare vacancies, the root mean square difference was 5% in HSE06 and DD-PBE0, 10% in r²SCAN and 14% in HISS.", "lab_check": "We found no measured barrier or rate that is known to be this defect's, so these values are unchecked. Models of films' anneals and transistors' drift that were built on like calculations have missed their tests against measurements.", "cell": {"atoms": "In24 Ga36 Zn12 O102", "side_Å": 12.98, "film's_density_g/cm³": 5.81}, "site": "cell 7, site 124 (InGa2), an O that was chosen at random, apart from its cell's others", "charges": [{"charge": "+1", "start": {"vacant_O_site_in_the_perfect_film": {"its_metals_(and_how_many_O_each_has)": "Ga at 1.84 Å (4 O), Ga at 1.87 Å (5 O), In at 2.07 Å (5 O)", "Bader_charge_e": -1.32, "electron's_potential_energy_over_the_mean_at_O_eV": -0.47}, "hydrogen_is": "H on metal", "hydrogen": [{"nearest_O_Å": 2.765, "its_metals": "Ga at 1.62 Å (3 O), In at 1.98 Å (5 O)", "Bader_charge_e": -0.44}]}, "search": "36 relaxations at neighbouring places, 22 NEBs and 28 saddles", "hops": [{"hop": "from H on metal to a hydroxyl", "saddles_on_the_way": 1, "H_moves_Å": [2.57], "film's_change": {"furthest_move": "Ga by 0.39 Å"}, "saddle": {"its_unstable_mode_moves_most": "H", "hydrogen": [{"nearest_O_Å": 1.466, "its_metals": "Ga at 1.75 Å (3 O), In at 1.97 Å (5 O)", "Bader_charge_e": -0.11}], "atoms_within_3.5_Å_of_the_moving_H_xyz": "H 0.00 0.00 0.00; O -0.21 -0.20 1.44; Ga -0.10 1.18 -1.28; In 1.34 -1.44 -0.09; O 0.38 2.61 -0.16; O -1.95 1.26 -1.34; Ga -1.97 -0.04 2.01; O 2.87 0.39 0.26; O 0.00 -2.91 0.59; Zn 0.83 0.62 2.84; In 2.31 2.40 0.63", "imaginary_wavenumber_cm⁻¹": 1173}, "end": {"hydrogen_is": "a hydroxyl", "hydrogen": [{"nearest_O_Å": 0.986, "next_O_Å": 1.85, "between_those_O_Å": 2.82, "nearest_O's_metals": "Ga at 1.94 Å (4 O), Zn at 1.98 Å (4 O), In at 2.61 Å (5 O)", "Bader_charge_e": 0.58}], "trapped_electrons": {"of_the_highest_filled_level": "Ga with 3 O has 22% (and gains 0.66 e), In with 5 O has 18% (and gains 0.52 e)", "closest_of_those_metals": "Ga–In at 2.77 Å, against 3.33 in the perfect film"}}, "end_over_the_start_eV": {"r²SCAN": -0.04, "HSE06": -0.18, "DD-PBE0": -0.16, "HISS": -0.06, "HSE06, relaxed": -0.18}, "barrier_eV": {"r²SCAN": 1.25, "HSE06": 1.27, "DD-PBE0": 1.3, "HISS": 1.44, "HSE06, relaxed": 1.26}, "barrier's_range_across_methods": {"eV": 0.2, "percent_of_their_mean": 15}, "zero-point_change_eV": -0.06, "rates": {"100 °C": {"prefactor_THz": 170.0, "log10_of_the_rate_per_second": {"r²SCAN": -2.6, "HSE06": -2.9, "DD-PBE0": -3.3, "HISS": -5.3, "HSE06, relaxed": -2.8}, "range_in_decades": 2.7, "H's_rate_over_D's": 3.3}, "250 °C": {"prefactor_THz": 71.0, "log10_of_the_rate_per_second": {"r²SCAN": 1.8, "HSE06": 1.7, "DD-PBE0": 1.3, "HISS": -0.1, "HSE06, relaxed": 1.7}, "range_in_decades": 1.9, "H's_rate_over_D's": 2.1}, "400 °C": {"prefactor_THz": 51.0, "log10_of_the_rate_per_second": {"r²SCAN": 4.4, "HSE06": 4.2, "DD-PBE0": 4.0, "HISS": 2.9, "HSE06, relaxed": 4.3}, "range_in_decades": 1.5, "H's_rate_over_D's": 1.8}}}, {"hop": "from H on metal to a hydroxyl", "saddles_on_the_way": 1, "H_moves_Å": [2.82], "film's_change": {"furthest_move": "O by 0.64 Å", "move_over_0.5_Å": "1 O and 1 Ga", "bonds_broken": "1 In–O", "bonds_made": "1 Ga–O"}, "saddle": {"its_unstable_mode_moves_most": "H", "hydrogen": [{"nearest_O_Å": 1.566, "its_metals": "Ga at 2.02 Å (3 O), In at 2.22 Å (4 O)", "Bader_charge_e": -0.02}], "atoms_within_3.5_Å_of_the_moving_H_xyz": "H 0.00 0.00 0.00; O -1.36 -0.77 0.06; Ga 0.63 1.90 -0.29; In 1.85 -0.38 1.17; O -1.20 2.15 -0.37; Zn -2.54 0.81 0.02; Ga -1.40 -1.74 -1.49; O -0.56 -0.60 -2.66; O 0.65 0.64 2.63; O 0.76 -2.09 1.75; O 0.23 -2.65 -1.28; Ga 1.23 -1.54 -2.28; O -2.58 0.46 2.04; Zn -2.57 -1.56 1.55; Ga -1.12 0.77 3.13; O 2.88 -1.70 -0.97", "imaginary_wavenumber_cm⁻¹": 1299}, "end": {"hydrogen_is": "a hydroxyl", "hydrogen": [{"nearest_O_Å": 0.98, "next_O_Å": 2.05, "between_those_O_Å": 2.97, "nearest_O's_metals": "Ga at 1.89 Å (4 O), Zn at 2.03 Å (5 O), Zn at 2.04 Å (4 O)", "Bader_charge_e": 0.61}], "trapped_electrons": {"of_the_highest_filled_level": "Ga with 3 O has 21% (and gains 0.61 e), In with 4 O has 18% (and gains 0.58 e)", "closest_of_those_metals": "Ga–In at 2.70 Å, against 3.33 in the perfect film"}}, "end_over_the_start_eV": {"r²SCAN": -0.26, "HSE06": -0.33, "DD-PBE0": -0.3, "HISS": -0.13, "HSE06, relaxed": -0.33}, "barrier_eV": {"r²SCAN": 1.56, "HSE06": 1.65, "DD-PBE0": 1.72, "HISS": 2.01, "HSE06, relaxed": 1.64}, "barrier's_range_across_methods": {"eV": 0.46, "percent_of_their_mean": 27}, "zero-point_change_eV": -0.11, "rates": {"100 °C": {"prefactor_THz": 830.0, "log10_of_the_rate_per_second": {"r²SCAN": -6.1, "HSE06": -7.4, "DD-PBE0": -8.3, "HISS": -12.3, "HSE06, relaxed": -7.3}, "range_in_decades": 6.2, "H's_rate_over_D's": 4.7}, "250 °C": {"prefactor_THz": 190.0, "log10_of_the_rate_per_second": {"r²SCAN": -0.7, "HSE06": -1.6, "DD-PBE0": -2.3, "HISS": -5.1, "HSE06, relaxed": -1.6}, "range_in_decades": 4.4, "H's_rate_over_D's": 2.4}, "400 °C": {"prefactor_THz": 110.0, "log10_of_the_rate_per_second": {"r²SCAN": 2.4, "HSE06": 1.7, "DD-PBE0": 1.2, "HISS": -1.0, "HSE06, relaxed": 1.7}, "range_in_decades": 3.4, "H's_rate_over_D's": 1.9}}}, {"hop": "from H on metal to a hydroxyl", "saddles_on_the_way": 1, "H_moves_Å": [2.47], "film's_change": {"furthest_move": "Zn by 1.16 Å", "move_over_0.5_Å": "1 Zn, 5 O and 1 In", "bonds_broken": "4 In–O, 1 Ga–O and 1 Zn–O", "bonds_made": "1 In–O, 1 Ga–O and 3 Zn–O"}, "saddle": {"its_unstable_mode_moves_most": "H", "hydrogen": [{"nearest_O_Å": 1.516, "its_metals": "Ga at 1.94 Å (3 O), In at 1.95 Å (3 O)", "Bader_charge_e": -0.09}], "atoms_within_3.5_Å_of_the_moving_H_xyz": "H 0.00 0.00 0.00; O 1.23 0.29 0.84; Ga -1.59 0.88 -0.67; In -0.74 -1.67 0.70; O -1.25 2.35 0.41; In 0.69 2.32 1.22; O -1.88 -0.44 2.04; O 1.60 0.05 -2.50; O -1.00 1.59 -2.32; O 1.00 -2.30 1.68; In 2.94 0.53 -0.47; O 1.69 2.54 -0.64; O 0.32 -2.89 -1.50; Ga 1.59 -1.81 -2.40", "imaginary_wavenumber_cm⁻¹": 1240}, "end": {"hydrogen_is": "a hydroxyl", "hydrogen": [{"nearest_O_Å": 0.969, "next_O_Å": 2.33, "between_those_O_Å": 2.73, "nearest_O's_metals": "In at 2.20 Å (5 O), In at 2.21 Å (7 O), In at 2.31 Å (6 O)", "Bader_charge_e": 0.53}], "trapped_electrons": {"of_the_highest_filled_level": "In with 3 O has 16% (and gains 0.68 e), Ga with 3 O has 15% (and gains 0.55 e)", "closest_of_those_metals": "In–Ga at 2.75 Å, against 3.33 in the perfect film"}}, "end_over_the_start_eV": {"r²SCAN": 0.44, "HSE06": 0.29, "DD-PBE0": 0.31, "HISS": 0.43}, "barrier_eV": {"r²SCAN": 1.64, "HSE06": 1.66, "DD-PBE0": 1.72, "HISS": 1.98, "HSE06, relaxed": 1.66}, "barrier's_range_across_methods": {"eV": 0.33, "percent_of_their_mean": 19}, "zero-point_change_eV": -0.11, "rates": {"100 °C": {"prefactor_THz": 8400.0, "log10_of_the_rate_per_second": {"r²SCAN": -6.3, "HSE06": -6.5, "DD-PBE0": -7.3, "HISS": -10.8, "HSE06, relaxed": -6.5}, "range_in_decades": 4.5, "H's_rate_over_D's": 3.8}, "250 °C": {"prefactor_THz": 2500.0, "log10_of_the_rate_per_second": {"r²SCAN": -0.4, "HSE06": -0.6, "DD-PBE0": -1.2, "HISS": -3.6, "HSE06, relaxed": -0.6}, "range_in_decades": 3.2, "H's_rate_over_D's": 2.2}, "400 °C": {"prefactor_THz": 1600.0, "log10_of_the_rate_per_second": {"r²SCAN": 2.9, "HSE06": 2.8, "DD-PBE0": 2.3, "HISS": 0.4, "HSE06, relaxed": 2.8}, "range_in_decades": 2.5, "H's_rate_over_D's": 1.8}}, "notes": ["At the end, relaxing in HSE06 led to another structure, with a move of 0.9 Å, so that has no value.", "Its prefactor is unusually large, as the modes are much softer at the saddle. The harmonic rate may be too high."]}]}], "note_on_the_runs": "A run of rough relaxations has up to four, with the time of all and the steps of the longest.", "run_times": ["rough r²SCAN relaxations of a search, in our DFT code, 9 runs (174 atoms): 539 to 933 s each on 4 vCPUs (AMD EPYC, Intel Xeon).", "rough r²SCAN bands, with their saddles and descents, in our DFT code, 21 runs (174 atoms): 184 to 3,892 s each on 8 vCPUs (AMD EPYC, Intel Xeon).", "rough r²SCAN bands, with their saddles and descents, in our DFT code (174 atoms): 1,331 s on 4 vCPUs (AMD EPYC).", "r²SCAN saddle search and single point, in our DFT code, 3 runs (174 atoms): 221 to 422 s each on 8 vCPUs (AMD EPYC, Intel Xeon).", "single points in HSE06, DD-PBE0, HISS, with the search for lower states, in our DFT code, 6 runs (174 atoms): 42 to 56 s each on one H100.", "HSE06 saddle search and single point, in our DFT code, 3 runs (174 atoms): 39 to 61 s each on one H100.", "r²SCAN relaxation and single point, in our DFT code, 3 runs (174 atoms): 191 to 267 s each on 8 vCPUs (AMD EPYC, Intel Xeon).", "HSE06 relaxation and single point, in our DFT code, 3 runs (174 atoms): 27 to 29 s each on one H100.", "the whole cell's rough r²SCAN force constants, by finite differences, in our DFT code, 4 runs (174 atoms): 194 to 265 s each on one H100."]}